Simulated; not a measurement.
{"series": "Paramagnetic pairs with Ca on a site of Al in wurtzite AlN, at the charge -1", "what_changes": "its partner (a small v is a vacancy)", "about": "These values are gathered from the members' own records, and the series may have further members that aren't given here. A pair of members is compared in the methods that have both. The methods disagree on it if two put it in opposite orders, each by more than any stated margin, and it's otherwise too close to tell if one is within that margin. Signs are counted likewise. A percentage is null where the mean size is within the margin. Agreement between methods doesn't show that they're right.", "quantities": [{"quantity": "the principal hyperfine coupling of ²⁷Al, for the shell and along the axis where it's largest in HSE06, in MHz", "methods_and_checks": ["These are calculated by DFT in VASP, in HSE06, a dielectric-dependent PBE0, r²SCAN and PBEsol, all at HSE06's static structure, with no spin–orbit coupling. Even in the hybrids, a small isotropic part can be off by tens of per cent or more for that reason, as each record's tests on radicals show. Each cell has one k-point. For the same spin density a coupling goes as 1/S. Against measured couplings, HSE06's median error in size was 7% for nuclei other than transition-metal guests' own, which passed our check, and 39% for those, which missed it: d³ and d⁵ ions were too small, and the d⁷ and d⁸ ions of Co, Ni and Cu too large."], "members": [{"member": "Be_Al, S = 1/2", "HSE06": -28.5, "DD-PBE0": -28.2, "r²SCAN": -28.3, "PBEsol": -21.9}, {"member": "C_N, S = 1/2", "HSE06": -34.4, "DD-PBE0": -34.1, "r²SCAN": -37.2, "PBEsol": -28.5}, {"member": "Ca_Al, S = 1/2", "HSE06": -30.3, "DD-PBE0": -30.1, "r²SCAN": -29.6, "PBEsol": -21.8}, {"member": "Ge_Al, S = 1/2", "note": "never the lowest charge. In PBEsol this coupling differs between the one k-point and a mesh by 15% of the larger.", "HSE06": 31.1, "DD-PBE0": 31.3, "r²SCAN": 31.7, "PBEsol": 32.2}, {"member": "H_i, S = 1/2", "note": "never the lowest charge", "HSE06": 45.4, "DD-PBE0": 46.0, "r²SCAN": 48.9, "PBEsol": 49.8}, {"member": "Hf_Al, S = 1/2", "note": "In PBEsol this coupling differs between the one k-point and a mesh by 12% of the larger.", "HSE06": 37.7, "DD-PBE0": 38.0, "r²SCAN": 39.2, "PBEsol": 44.8}, {"member": "Mg_Al, S = 1/2", "HSE06": -30.6, "DD-PBE0": -30.5, "r²SCAN": -29.7, "PBEsol": -22.0}, {"member": "Ti_Al, S = 1/2", "note": "the PAW file's error in its metal's a is large", "HSE06": 17.2, "DD-PBE0": 17.5, "r²SCAN": 19.5, "PBEsol": 22.2}, {"member": "Zn_Al, S = 1/2", "HSE06": -29.4, "DD-PBE0": -29.2, "r²SCAN": -27.8, "PBEsol": -20.3}, {"member": "Zr_Al, S = 1/2", "note": "a small coupling of Zr is rough; the PAW file's error in its metal's a is large. In PBEsol this coupling differs between the one k-point and a mesh by 17% of the larger.", "HSE06": 39.4, "DD-PBE0": 39.7, "r²SCAN": 43.8, "PBEsol": 46.6}, {"member": "v_N, S = 1/2", "HSE06": 431.0, "DD-PBE0": 429.0, "r²SCAN": 451.0, "PBEsol": 377.0}], "agreement": {"margin": 1.0, "all methods": {"on_each_member's_sign": {"agree": 11, "disagree": 0}, "on_each_pair's_order": {"agree": 50, "disagree": 0, "too_close_to_tell": 5}}, "DD-PBE0 against HSE06": {"on_each_member's_sign": {"agree": 11, "disagree": 0}, "on_each_pair's_order": {"agree": 52, "disagree": 0, "too_close_to_tell": 3}, "mean_difference": 0.0727, "mean_absolute_difference_as_percent_of_the_mean_size": 0.6, "mean_absolute_difference_in_changes_between_members_as_percent_of_their_mean_size": 0.5}, "r²SCAN against HSE06": {"on_each_member's_sign": {"agree": 11, "disagree": 0}, "on_each_pair's_order": {"agree": 52, "disagree": 0, "too_close_to_tell": 3}, "mean_difference": 2.99, "mean_absolute_difference_as_percent_of_the_mean_size": 5.1, "mean_absolute_difference_in_changes_between_members_as_percent_of_their_mean_size": 4.7}, "PBEsol against HSE06": {"on_each_member's_sign": {"agree": 11, "disagree": 0}, "on_each_pair's_order": {"agree": 50, "disagree": 0, "too_close_to_tell": 5}, "mean_difference": 0.864, "mean_absolute_difference_as_percent_of_the_mean_size": 15.6, "mean_absolute_difference_in_changes_between_members_as_percent_of_their_mean_size": 12.0}}}, {"quantity": "the principal hyperfine coupling of ¹⁴N, for the shell and along the axis where it's largest in HSE06, in MHz", "methods_and_checks": ["These are calculated by DFT in VASP, in HSE06, a dielectric-dependent PBE0, r²SCAN and PBEsol, all at HSE06's static structure, with no spin–orbit coupling. Even in the hybrids, a small isotropic part can be off by tens of per cent or more for that reason, as each record's tests on radicals show. Each cell has one k-point. For the same spin density a coupling goes as 1/S. Against measured couplings, HSE06's median error in size was 7% for nuclei other than transition-metal guests' own, which passed our check, and 39% for those, which missed it: d³ and d⁵ ions were too small, and the d⁷ and d⁸ ions of Co, Ni and Cu too large."], "members": [{"member": "Be_Al, S = 1/2", "HSE06": 99.5, "DD-PBE0": 98.7, "r²SCAN": 117.0, "PBEsol": 77.7}, {"member": "C_N, S = 1/2", "HSE06": 13.2, "DD-PBE0": 13.2, "r²SCAN": 14.7, "PBEsol": 12.6}, {"member": "Ca_Al, S = 1/2", "HSE06": 89.3, "DD-PBE0": 88.8, "r²SCAN": 107.0, "PBEsol": 66.1}, {"member": "Ge_Al, S = 1/2", "note": "never the lowest charge", "HSE06": 85.9, "DD-PBE0": 86.0, "r²SCAN": 89.2, "PBEsol": 80.4}, {"member": "H_i, S = 1/2", "note": "never the lowest charge", "HSE06": 29.4, "DD-PBE0": 29.3, "r²SCAN": 32.7, "PBEsol": 26.1}, {"member": "Hf_Al, S = 1/2", "note": "In PBEsol this coupling differs between the one k-point and a mesh by 23% of the larger.", "HSE06": 23.1, "DD-PBE0": 23.2, "r²SCAN": 25.8, "PBEsol": 24.5}, {"member": "Mg_Al, S = 1/2", "HSE06": 94.1, "DD-PBE0": 93.4, "r²SCAN": 111.0, "PBEsol": 69.9}, {"member": "Ti_Al, S = 1/2", "note": "the PAW file's error in its metal's a is large", "HSE06": -5.25, "DD-PBE0": -5.19, "r²SCAN": -5.28, "PBEsol": -4.74}, {"member": "Zn_Al, S = 1/2", "HSE06": 94.2, "DD-PBE0": 93.3, "r²SCAN": 108.0, "PBEsol": 67.7}, {"member": "Zr_Al, S = 1/2", "note": "a small coupling of Zr is rough; the PAW file's error in its metal's a is large. In PBEsol this coupling differs between the one k-point and a mesh by 43% of the larger.", "HSE06": 4.52, "DD-PBE0": 4.56, "r²SCAN": 8.47, "PBEsol": 7.39}, {"member": "v_N, S = 1/2", "HSE06": 28.6, "DD-PBE0": 28.5, "r²SCAN": 30.4, "PBEsol": 26.4}], "agreement": {"margin": 1.0, "all methods": {"on_each_member's_sign": {"agree": 11, "disagree": 0}, "on_each_pair's_order": {"agree": 48, "disagree": 4, "too_close_to_tell": 3}}, "DD-PBE0 against HSE06": {"on_each_member's_sign": {"agree": 11, "disagree": 0}, "on_each_pair's_order": {"agree": 53, "disagree": 0, "too_close_to_tell": 2}, "mean_difference": -0.255, "mean_absolute_difference_as_percent_of_the_mean_size": 0.6, "mean_absolute_difference_in_changes_between_members_as_percent_of_their_mean_size": 0.9}, "r²SCAN against HSE06": {"on_each_member's_sign": {"agree": 11, "disagree": 0}, "on_each_pair's_order": {"agree": 52, "disagree": 0, "too_close_to_tell": 3}, "mean_difference": 7.49, "mean_absolute_difference_as_percent_of_the_mean_size": 14.5, "mean_absolute_difference_in_changes_between_members_as_percent_of_their_mean_size": 16.8}, "PBEsol against HSE06": {"on_each_member's_sign": {"agree": 11, "disagree": 0}, "on_each_pair's_order": {"agree": 49, "disagree": 4, "too_close_to_tell": 2}, "mean_difference": -9.32, "mean_absolute_difference_as_percent_of_the_mean_size": 19.8, "mean_absolute_difference_in_changes_between_members_as_percent_of_their_mean_size": 27.8}}}]}